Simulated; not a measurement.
{"material": "amorphous Mg₄₆Si₄₄Ti₁₀ oxide", "family": "silicate, aluminate and oxynitride glasses", "design": {"Al": 0, "Mg": 46, "Sr": 0, "La": 0, "Y": 0, "Sc": 0, "Ta": 0, "Ti": 10, "nitrogen": 0}, "nominal_atomic_percent": {"Mg": 18.11, "Si": 17.32, "Ti": 3.94, "O": 60.63}, "method": "One small cell of this glass, which a learned potential quenched from the melt. r²SCAN in the DFT code relaxed the atoms without spin, in a cell whose volume the potential had set, and HSE06 was run on the result. A gap lies between a cell's highest filled and lowest empty levels at Γ, so tail and defect states count. The formation energy is from the elements' crystals and O₂ and N₂ molecules, with no correction. The quench is many orders of magnitude faster than any real melt's, and the glass has no hydrogen or pores, so a deposited film may be denser or lighter. This composition may crystallise or unmix when it is really melted.", "check_against_measurements": "None of these values has been checked against measurements.", "atoms_in_the_cell": {"Mg": 15, "O": 49, "Si": 14, "Ti": 3}, "shows_crystalline_order": false, "formation_energy_ev_per_atom": -2.964, "r2scan_gap_ev": 3.34, "hse06_gap_ev": 4.68, "relaxation": {"converged": true, "steps": 10, "energy_change_ev": -0.114, "largest_force_left_ev_per_angstrom": 0.04}, "structure_from_the_learned_potential": {"cubic_cell_side_angstrom": 10.073, "positions_angstrom": {"Mg": [[2.978, 8.385, 0.513], [6.663, 0.593, 2.786], [9.309, 1.372, 4.113], [1.395, 1.332, 0.335], [4.494, 5.296, 9.76], [3.427, 0.533, 2.9], [7.921, 6.164, 5.032], [7.677, 8.364, 7.073], [4.294, 2.782, 5.541], [6.445, 2.657, 8.361], [7.235, 6.214, 9.203], [9.589, 1.251, 7.96], [0.778, 3.6, 5.493], [5.447, 7.498, 2.244], [5.365, 5.293, 4.134]], "O": [[4.997, 8.48, 0.578], [7.391, 5.259, 3.196], [6.233, 9.286, 5.912], [0.949, 7.38, 4.118], [9.846, 5.291, 5.401], [2.511, 3.368, 6.48], [5.21, 9.281, 3.412], [4.028, 4.045, 1.277], [5.095, 4.7, 5.958], [3.88, 2.137, 8.425], [7.084, 8.189, 8.949], [1.88, 4.622, 2.627], [1.178, 2.411, 8.668], [1.75, 9.535, 6.583], [8.44, 2.864, 8.639], [5.889, 1.892, 6.603], [9.778, 8.709, 2.086], [6.496, 3.466, 1.494], [6.156, 6.058, 0.935], [2.171, 7.868, 8.823], [4.141, 9.56, 7.803], [2.098, 1.894, 2.122], [4.835, 3.441, 3.699], [3.009, 0.275, 10.037], [9.764, 0.319, 10.011], [0.719, 9.983, 4.164], [9.11, 7.641, 5.919], [7.431, 1.109, 4.586], [5.921, 4.646, 8.54], [2.982, 1.151, 4.849], [4.239, 6.5, 7.874], [2.868, 4.458, 8.832], [6.2, 7.144, 4.364], [8.65, 1.009, 2.321], [0.303, 3.236, 1.012], [0.39, 1.621, 5.983], [2.344, 8.922, 2.357], [1.632, 6.709, 6.662], [7.38, 9.414, 1.098], [2.865, 6.253, 0.616], [6.894, 6.395, 6.98], [8.045, 0.344, 7.145], [3.937, 8.054, 5.486], [0.247, 2.996, 3.723], [4.099, 6.166, 2.91], [4.996, 1.457, 2.041], [8.358, 5.033, 0.472], [0.294, 5.353, 8.774], [5.763, 0.589, 9.399]], "Si": [[7.181, 4.955, 1.636], [0.962, 8.684, 3.15], [4.138, 0.598, 8.958], [2.555, 3.067, 8.059], [5.043, 3.044, 2.163], [6.9, 0.749, 6.061], [3.143, 5.33, 1.943], [5.467, 5.603, 7.22], [5.341, 8.454, 4.81], [1.577, 0.599, 5.449], [6.284, 9.156, 9.954], [1.147, 3.158, 2.42], [0.386, 6.797, 5.562], [8.981, 9.922, 1.276]], "Ti": [[3.037, 8.3, 7.092], [9.561, 3.909, 9.585], [1.932, 6.098, 8.518]]}}, "structure_relaxed_by_dft": {"cubic_cell_side_angstrom": 10.073, "positions_angstrom": {"Mg": [[2.971, 8.361, 0.512], [6.669, 0.614, 2.781], [9.29, 1.384, 4.094], [1.394, 1.335, 0.322], [4.462, 5.281, 9.759], [3.413, 0.539, 2.895], [7.926, 6.146, 5.043], [7.707, 8.366, 7.092], [4.295, 2.769, 5.55], [6.487, 2.66, 8.345], [7.208, 6.231, 9.238], [9.618, 1.272, 7.965], [0.787, 3.607, 5.465], [5.408, 7.491, 2.267], [5.332, 5.288, 4.178]], "O": [[4.993, 8.482, 0.597], [7.383, 5.243, 3.229], [6.251, 9.284, 5.943], [0.936, 7.395, 4.097], [9.847, 5.295, 5.371], [2.504, 3.363, 6.465], [5.243, 9.272, 3.429], [4.039, 4.046, 1.294], [5.108, 4.676, 5.994], [3.878, 2.128, 8.398], [7.081, 8.201, 8.959], [1.869, 4.614, 2.618], [1.194, 2.384, 8.656], [1.72, 9.506, 6.534], [8.484, 2.898, 8.643], [5.916, 1.896, 6.6], [9.787, 8.737, 2.054], [6.506, 3.458, 1.53], [6.148, 6.058, 0.963], [2.171, 7.834, 8.808], [4.113, 9.56, 7.782], [2.094, 1.897, 2.103], [4.824, 3.438, 3.716], [3.004, 0.26, 10.029], [9.757, 0.329, 9.989], [0.709, 10.013, 4.127], [9.12, 7.644, 5.92], [7.425, 1.097, 4.587], [5.915, 4.612, 8.573], [2.971, 1.148, 4.844], [4.267, 6.49, 7.894], [2.85, 4.452, 8.815], [6.198, 7.125, 4.41], [8.653, 1.045, 2.297], [0.29, 3.205, 0.996], [0.39, 1.624, 5.982], [2.346, 8.928, 2.352], [1.645, 6.681, 6.61], [7.37, 9.442, 1.104], [2.908, 6.259, 0.642], [6.923, 6.363, 7.031], [8.073, 0.365, 7.151], [3.949, 8.074, 5.484], [0.242, 2.987, 3.712], [4.079, 6.16, 2.959], [4.99, 1.453, 2.047], [8.345, 5.049, 0.495], [0.292, 5.374, 8.749], [5.748, 0.578, 9.382]], "Si": [[7.163, 4.955, 1.672], [0.956, 8.704, 3.132], [4.126, 0.601, 8.948], [2.547, 3.058, 8.042], [5.044, 3.041, 2.178], [6.922, 0.748, 6.072], [3.148, 5.331, 1.96], [5.489, 5.575, 7.25], [5.374, 8.457, 4.83], [1.559, 0.606, 5.42], [6.276, 9.157, 9.972], [1.139, 3.157, 2.413], [0.373, 6.796, 5.53], [8.979, 9.953, 1.259]], "Ti": [[3.026, 8.324, 7.048], [9.557, 3.951, 9.623], [1.935, 6.091, 8.427]]}}, "run_times": ["a learned potential's quench at 7 K/ps in LAMMPS, 4 melts to a run, 4 runs (399 to 401 atoms): 4,148 to 4,260 s each on 4 vCPUs (AMD EPYC).", "a learned potential's quench of 6 small cells in LAMMPS (81 atoms): 193 s on 4 vCPUs (AMD EPYC).", "r²SCAN relaxation, 6 runs (79 to 81 atoms): 20 to 64 s each on 16 vCPUs (AMD EPYC, Intel Xeon).", "r²SCAN single point, 6 runs (79 to 81 atoms): 6 to 14 s each on 16 vCPUs (AMD EPYC, Intel Xeon).", "HSE06 single point, 6 runs (79 to 81 atoms): 17 to 49 s each on 16 vCPUs (AMD EPYC, Intel Xeon)."]}